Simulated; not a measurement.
{"series": "Adsorption of SiMe3(NMe2) on bixbyite Y₂O₃(111)", "what_changes": "how the surface is ended", "about": "These values are gathered from the members' own records, and the series may have further members that aren't given here. A pair of members is compared in the methods that have both. The methods disagree on it if two put it in opposite orders, each by more than any stated margin, and it's otherwise too close to tell if one is within that margin. Signs are counted likewise. A percentage is null where the mean size is within the margin. Agreement between methods doesn't show that they're right.", "quantities": [{"quantity": "adsorption energy, in eV", "methods_and_checks": ["Plane-wave PAW DFT, with one adsorbate in a periodic slab's cell. A learned potential proposed the poses, r²SCAN+rVV10 relaxed the best, and the other functionals took its lowest structure, which they relaxed again on metals and left as it was elsewhere, so another form may be lower in them. Each value is for the lowest structure found in which the adsorbate stays whole, counted from the clean slab and the free adsorbate, and is negative for binding. A member that reacted in every start, or in effect in its lowest structure, is missing. Reactions weren't searched for and no barrier was calculated, so a member with no remark on a lower product may be only metastable too. Members can also differ in their cell, as each one's coverage shows, and unlike surfaces in their slab's thickness and in how fully they're ended."], "members": [{"member": "bare bixbyite Y₂O₃(111)", "note": "0.5 per nm²; N bonded to the surface's Y at 2.77 Å; its class is unchecked against measurements", "r²SCAN+rVV10": -1.36, "rev-vdW-DF2": -1.15, "RPBE-D3": -1.27, "HSE06-D3": -1.56, "ωB97M-V": -1.44}, {"member": "fluorinated bixbyite Y₂O₃(111), with 3.1 bridging F per nm²", "note": "0.5 per nm²; N bonded to the surface's Y at 2.81 Å; its class is unchecked against measurements", "r²SCAN+rVV10": -1.21, "rev-vdW-DF2": -1.01, "RPBE-D3": -1.14, "HSE06-D3": -1.4, "ωB97M-V": -1.28}, {"member": "fluorinated bixbyite Y₂O₃(111), with 9.3 F per nm²", "note": "0.5 per nm²; N bonded to the surface's Y at 2.71 Å; its class is unchecked against measurements", "r²SCAN+rVV10": -1.01, "rev-vdW-DF2": -0.81, "RPBE-D3": -0.84, "HSE06-D3": -1.07, "ωB97M-V": -1.03}, {"member": "hydroxylated bixbyite Y₂O₃(111), with 3.1 bridging OH per nm²", "note": "0.5 per nm²; N bonded to the surface's Y at 2.80 Å; its class is unchecked against measurements", "r²SCAN+rVV10": -0.95, "rev-vdW-DF2": -0.77, "RPBE-D3": -0.89, "HSE06-D3": -1.1, "ωB97M-V": -1.01}], "agreement": {"margin": 0.05, "all methods": {"on_each_member's_sign": {"agree": 4, "disagree": 0}, "on_each_pair's_order": {"agree": 5, "disagree": 0, "too_close_to_tell": 1}}, "rev-vdW-DF2 against r²SCAN+rVV10": {"on_each_member's_sign": {"agree": 4, "disagree": 0}, "on_each_pair's_order": {"agree": 5, "disagree": 0, "too_close_to_tell": 1}, "mean_difference": 0.198, "mean_absolute_difference_as_percent_of_the_mean_size": 17.4, "mean_absolute_difference_in_changes_between_members_as_percent_of_their_mean_size": 6.3}, "RPBE-D3 against r²SCAN+rVV10": {"on_each_member's_sign": {"agree": 4, "disagree": 0}, "on_each_pair's_order": {"agree": 5, "disagree": 0, "too_close_to_tell": 1}, "mean_difference": 0.0975, "mean_absolute_difference_as_percent_of_the_mean_size": 8.6, "mean_absolute_difference_in_changes_between_members_as_percent_of_their_mean_size": 24.5}, "HSE06-D3 against r²SCAN+rVV10": {"on_each_member's_sign": {"agree": 4, "disagree": 0}, "on_each_pair's_order": {"agree": 5, "disagree": 0, "too_close_to_tell": 1}, "mean_difference": -0.15, "mean_absolute_difference_as_percent_of_the_mean_size": 13.2, "mean_absolute_difference_in_changes_between_members_as_percent_of_their_mean_size": 32.2}, "ωB97M-V against r²SCAN+rVV10": {"on_each_member's_sign": {"agree": 4, "disagree": 0}, "on_each_pair's_order": {"agree": 5, "disagree": 0, "too_close_to_tell": 1}, "mean_difference": -0.0575, "mean_absolute_difference_as_percent_of_the_mean_size": 5.1, "mean_absolute_difference_in_changes_between_members_as_percent_of_their_mean_size": 13.3}}}]}